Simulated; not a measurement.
{"reaction": "ZrF4 + HI → ZrF3I + HF", "what": "Protolysis in the gas: the I of HI takes the place of F on Zr, and that leaves with its H.", "about": "One reaction of two uncharged molecules in the gas. The first is a precursor for atomic layer or chemical vapour deposition, a fragment of one or the product of its earlier exchanges, and the other a co-reactant, etchant, by-product or radical that it may meet. Such reactions run where doses overlap, and are only analogues of those on a surface. The reaction was listed by rule, so the same pair may react faster in another way, and its molecules may never have been made. Each is taken as a monomer, though some, such as BH3 and many of Al's, dimerise. Formulas show which atoms are joined, and no multiple bonds.", "method": {"program": "PySCF 2.15.1, in Gaussian basis sets with density fitting. Elements beyond Kr have scalar-relativistic core potentials, and lighter ones no relativity.", "search": "The learned potential OrbMol-v2 searched each molecule's shapes, conformers and spins. It sought the path from random guesses with the bonds half made, and by drawing the free molecules together, and followed each saddle down on both sides. Isomers of one complex are taken to interconvert freely.", "structures": "The lowest few forms of each molecule and the lowest path's saddles were relaxed in ωB97X-D3(BJ), in def2-TZVP with def2-SVP on C and H. So were that path's intermediates, and the reactants' complex and the deepest one where the potential binds them by over 34 kJ/mol, in one whole spin. That functional also gave the harmonic vibrations (by finite differences), the dipoles, the Mayer bond orders and the Hirshfeld charges, whose free atoms are spherical, spin-restricted Hartree–Fock ones.", "energies": "Single points on those structures in def2-TZVPD, with no counterpoise correction. ωB97M-V is the main method, and each molecule has the spin that is lowest in it. Open shells are unrestricted, and so is a singlet saddle, pair's complex or molecule with a partly filled d shell, where ωB97X-D3(BJ) finds that lower. Those states were tested for stability only in that functional, from which the others start. The d⁰ molecules of Cr, Ru and Os were tested too, unless a doubt says otherwise, but are taken as open shells only where all four functionals prefer that by 8 kJ/mol or more, since exact exchange favours it. Other singlet molecules are restricted and untested. r²SCAN has no exact exchange, and usually puts barriers too low. Spin–orbit coupling is left out, but for the levels of free O, OH and halogen atoms, which are from separate first-order PBE0 runs in our DFT code.", "CCSD(T)": "On restricted Hartree–Fock orbitals with a frozen core, in def2-TZVPP, plus MP2's change on going to def2-QZVPP. It isn't extrapolated to a complete basis. Transition metals' outer s and p shells, and the d shells of Ga to Br and In to I, are correlated in these valence bases with no counterpoise correction, which overbinds their saddles and complexes (by up to 26 kJ/mol, or 39%, in a few tests in MP2).", "thermal_terms": "Ideal gases at 1 bar, of rigid rotors with unscaled harmonic vibrations, each in one conformer. The entropy of modes under about 100 cm⁻¹ is damped by Grimme's formula. All the methods share these terms.", "rates": "Transition-state theory from the free reactants over each saddle, with Eckart's tunnelling. That is in series with their meeting, as hard spheres 5 Å across, and with the products' parting, by detailed balance with such a meeting (or for a single product, with its falling apart at kT/h). They're forward rates, in the limit of high pressure, with any complex in a steady state. An error of 10 kJ/mol changes one eightfold at 300 °C. The shared entropies' error can be tenfold too, and isn't in the spread."}, "known_errors": ["Against measurements on small molecules, ωB97M-V missed three of our five marks. Its reaction enthalpies are off by 7 kJ/mol on average (8%) in 27 cases with no transition metal, which passed, and by 20 (24%) in 14 with one, which missed. Its 16 rates of abstraction are off threefold on average, which passed. Its 12 other rates are off twentyfold, and their changes between like cases by 106%, which missed. The worst are its only two of transition metals: Ti(NMe2)4 with NH3 is ten million times too slow, for no known reason, and Fe(CO)4 with H2, which changes spin, 20,000 times too fast. Its 20 activation energies are off by 7 kJ/mol (42%), which missed. In that order CCSD(T), which lacks that Ti case, is off by 6%, 16%, elevenfold, eightfold and 21%. Four more cases have no calculated rate. Nearly all the rates are of silanes and germanes, and none is of Mo, W, Ru, Rh or Ir, nor of an exchange between centres, a silylation, an addition to an oxo or a transfer of O.", "In 47 random cases with a rate, most of them small, a separate search from other random starts gave one over ten times higher in 1 (2%), by 300,000 times, and over ten times lower in 2.", "DFT refines only the potential's lowest saddle for a stage, unless that fails. "], "molecules": {"ZrF4": {"spin": "singlet", "reacting_bonds": ["Zr–F 1.90 Å, order 0.92"], "charges_e": ["Zr +1.06"], "dipole_D": 0.01, "symmetry_number": 12}, "HI": {"spin": "singlet", "reacting_bonds": ["H–I 1.61 Å, order 0.99"], "dipole_D": 0.51, "symmetry_number": 1}, "ZrF3I": {"spin": "singlet", "reacting_bonds": ["Zr–I 2.68 Å, order 1.08"], "charges_e": ["Zr +0.88"], "dipole_D": 0.18, "symmetry_number": 3}, "HF": {"spin": "singlet", "reacting_bonds": ["H–F 0.93 Å, order 0.97"], "dipole_D": 1.9, "symmetry_number": 1}}, "reaction_enthalpy_at_298_K_kJ_mol": {"ωB97M-V": 43.1, "PW6B95-D3(BJ)": 36.6, "PBE0-D3(BJ)": 32.9, "r²SCAN-D4": 41.1, "CCSD(T)": 35.0, "range": "10.2 kJ/mol, 27% of their mean size", "signs": "agree"}, "of_which_zero_point_kJ_mol": 6.9, "reaction_entropy_at_298_K_J_mol_K": 7.6, "ωB97M-V_reaction_free_energy_at_1_bar_kJ_mol": {"100 °C": 40.4, "200 °C": 40.0, "300 °C": 39.5, "400 °C": 39.1}, "paths": [{"whole_spin": "singlet", "tries": 192, "path": "The lowest found. A lower one may exist.", "stages": [{"saddle_between": "the reactants' complex and the products' complex, by descents in DFT", "imaginary_mode_cm-1": "636i", "enthalpy_over_the_free_reactants_at_298_K_kJ_mol": {"ωB97M-V": 32.4, "PW6B95-D3(BJ)": 31.7, "PBE0-D3(BJ)": 23.1, "r²SCAN-D4": 17.1, "CCSD(T)": 28.8, "range": "15.3 kJ/mol, 57% of their mean size", "signs": "agree"}, "of_which_zero_point_kJ_mol": -0.1, "entropy_at_298_K_J_mol_K": -129.3, "parting": ["Zr–F 2.08 Å, order 0.53", "H–I 1.80 Å, order 0.62"], "forming": ["Zr–I 3.00 Å, order 0.47", "H–F 1.27 Å, order 0.30"], "charge_on_the_first_reactants_atoms_e": -0.08, "structure_Å": "Zr 0.00 0.00 0.00; F 1.33 0.48 1.25; F -1.02 1.40 -1.15; F -0.79 -1.66 0.42; F 1.05 -0.45 -1.51; I -2.07 1.47 1.60; H -1.73 1.73 -0.14"}], "lowest_complexes_found": [{"what": "the products' complex", "enthalpy_over_the_free_reactants_at_298_K_kJ_mol": {"ωB97M-V": 3.9, "PW6B95-D3(BJ)": 2.1, "PBE0-D3(BJ)": -1.4, "r²SCAN-D4": 0.8, "range": "5.3 kJ/mol, of values near zero", "signs": "too near zero to tell"}, "entropy_at_298_K_J_mol_K": -114.7, "parting": ["Zr–F 2.45 Å, order 0.20", "H–I 2.57 Å, order 0.09"], "forming": ["Zr–I 2.75 Å, order 0.89", "H–F 0.95 Å, order 0.88"], "charge_on_the_first_reactants_atoms_e": -0.06}]}], "rates": {"°C": [100, 200, 300, 400], "log10_rate_constant_cm3_per_molecule_and_s": {"ωB97M-V": [-17.8, -16.7, -15.9, -15.4], "PW6B95-D3(BJ)": [-17.7, -16.6, -15.9, -15.3], "PBE0-D3(BJ)": [-16.5, -15.6, -15.1, -14.7], "r²SCAN-D4": [-15.7, -15.0, -14.5, -14.2], "CCSD(T)": [-17.2, -16.3, -15.6, -15.1], "range": [2.1, 1.7, 1.4, 1.2]}, "ωB97M-V_log10_chance_per_collision": [-8.2, -7.1, -6.4, -5.9], "ωB97M-V_limited_at_300_°C_by": "a saddle", "ωB97M-V_tunnelling_factor_at_the_highest_saddle": [1.0, 1.0, 1.0, 1.0]}, "run_times": ["search over shapes, conformers and spins, with the learned potential OrbMol-v2, 4 runs (2 to 5 atoms): 7 to 20 s each on 4 vCPUs (AMD EPYC, Intel Xeon).", "ωB97X-D3(BJ) relaxations and vibrations, and single points in four functionals, in PySCF, 2 runs (5 atoms): 78 to 115 s each on 8 vCPUs (AMD EPYC).", "ωB97X-D3(BJ) relaxations and vibrations, and single points in four functionals, in PySCF, 2 runs (2 atoms): 10 to 11 s each on 4 vCPUs (AMD EPYC).", "search for a reaction's path, with the learned potential OrbMol-v2, 2 runs (7 atoms): 165 to 194 s each on 16 vCPUs (AMD EPYC).", "ωB97X-D3(BJ) saddle search and vibrations, and single points in four functionals, in PySCF (7 atoms): 762 s on 8 vCPUs (AMD EPYC).", "ωB97X-D3(BJ) relaxation of a complex, its vibrations, and single points in four functionals, in PySCF (7 atoms): 283 s on 8 vCPUs (AMD EPYC).", "CCSD(T) in a triple-zeta basis, and MP2 in that and a quadruple-zeta one, in PySCF (7 atoms): 662 s on 16 vCPUs (AMD EPYC).", "CCSD(T) in a triple-zeta basis, and MP2 in that and a quadruple-zeta one, in PySCF, 2 runs (5 atoms): 151 to 458 s each on 8 vCPUs (AMD EPYC).", "CCSD(T) in a triple-zeta basis, and MP2 in that and a quadruple-zeta one, in PySCF, 2 runs (2 atoms): 4 to 5 s each on 4 vCPUs (AMD EPYC)."]}